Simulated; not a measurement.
{"material": "P6₃/mmc PtSn(10-10) on P-3m1 BaMg₂Bi₂(0001)", "family": "metals on semiconductors and insulators", "design": {"substrate": "BaMg2Bi2", "film": "PtSn", "fit": 1}, "method": "One abrupt interface between two stoichiometric slabs in vacuum, at 0 K, with the film strained to the substrate. Indices are on the axes of each space group's standard setting. Each crystal was relaxed beforehand in r²SCAN+rVV10 in VASP. The learned potential PET-MAD ranked its faces and endings, and with D3 chose the arrangement, and but for magnetic metals and some other magnets set the film's thinning and inner displacements and each slab's far face, which DFT holds as they are. r²SCAN+rVV10 in our DFT code (PAW, 480 eV, dipole correction) relaxed up to 6 Å on each side of the interface, and the same atoms of each slab alone, for up to three pairs of endings. The values are those of the pair with the highest work of separation less the cost of its two cuts, which is the potential's less what the bare slabs gain in DFT. Band edges are those of the unstrained bulk crystals in HSE06, plus any spin–orbit shift, lined up by the atoms' potentials in each slab's middle, and followed to the interface along any field there. The spin–orbit shifts of BaMg₂Bi₂ are HSE06's own, on that build. They're how far the whole zone's edges move, against the mean potential, when the coupling is turned on.", "check_against_measurements": {"summary": "The barriers were compared with published measurements on 249 pairs, whatever face was measured and with a pair's two barriers related by its measured gap, and were 0.45 eV off for electrons and 0.53 for holes (root mean square), with the largest misses on wide gaps. Their differences between two substrates under one metal beat predicting none, though for electrons only narrowly without the gaps of over 5 eV, but those between two metals on one substrate didn't: they were 0.44 eV off against 0.38, though 70% of those measured at 0.2 eV or more had the right sign. The works were compared with those of 62 pairs, mostly from liquid drops on ceramics or glass and then raised by 28% (the median by which the solid metals' calculated surface energies exceed their liquids' measured surface tensions), and were 0.76 J/m² too high on average, most of all on nitrides, SiC and diamond, and their differences were worse than predicting none (1.04 against 0.54 J/m²). The dipole is unchecked. Where two metals' barriers were calculated to differ by 0.65 eV or more, the measured difference was typically a third of that, so a ranking of metals is the calculation's, and may not hold in real contacts. The 25 electron barriers that were calculated at 0.6 eV or less, with 1.5 eV or more for holes, were 0.5 eV too low on average. About a fifth of the library was added after this comparison: most of its magnets, ordered alloys and semimetals, every crystal of over 24 atoms, and those with Pr, Nd or a noble gas. Eleven electron barriers with those metals, seven of them Cr's, were then 0.77 eV off, or 0.43 without Cr on BN, which was 2.2 eV too low. Three more were stopped unfinished.", "properties": {"electron barrier": {"bar": "missed, with an error in a change of substrate of 0.63 eV, against a bar of 0.40 and 1.31 for predicting no change", "least_change_taken_as_resolved": "0.65 eV"}, "hole barrier": {"bar": "missed, with an error in a change of substrate of 0.80 eV, against a bar of 0.40 and 1.71 for predicting no change", "least_change_taken_as_resolved": "0.8 eV"}}, "failed": {"a barrier's change between two metals on one substrate": "an error of 0.44 eV, against a bar of 0.40 and 0.38 for predicting no change", "work of separation": "an error in a change of 1.04 J/m², against a bar of 0.45 and 0.54 for predicting no change"}}, "known_limit": "Against measurements of liquid metals on crystals with a gap, this method's works of separation did worse than predicting no change. They are those of ideal, clean faces, and can be many times the measured ones, above all on diamond, SiC and nitrides.", "warnings": ["Nothing tests how far the two crystals would react in time, or whether this interface could be grown. Other faces, endings or oxygen contents can give very different values."], "caution": "Some of these results are doubtful; see the notes after them.", "substrate": {"formula": "BaMg2Bi2", "space_group": "P-3m1", "lattice_lengths_A": [4.86, 4.86, 8.248], "face": "(0001)", "cells_in_the_ending": 1, "outer_planes_before_relaxing": "Mg, Bi at 0.9 Å", "on_the_relaxed_bare_face": "each element's outermost atom lies at a depth of 0.0 Å for Mg, 0.6 Å for Bi and 2.9 Å for Ba", "hse06_gap_eV": 0.49, "r2scan_rvv10_gap_without_spin_orbit_coupling_eV": 1.05, "spin_orbit_coupling_included": true, "bare_ionisation_energy_eV": 3.51, "bare_electron_affinity_eV": 3.02}, "film": {"formula": "PtSn", "space_group": "P6_3/mmc", "lattice_lengths_A": [4.128, 4.128, 5.466], "face": "(10-10)", "cells_in_the_ending": 1, "outer_planes_before_relaxing": "Sn, Pt₂ at 1.2 Å, Sn at 2.4 Å", "on_the_relaxed_bare_face": "each element's outermost atom lies at a depth of 0.0 Å for Sn and 1.0 Å for Pt", "note": "The lattice lengths are the unstrained crystal's, and the bare levels the strained film's.", "bare_work_function_eV": 4.49}, "fit": "6 cells of PtSn(10-10) on 7 of BaMg₂Bi₂(0001), with [1-210] along [1-100], in 143.2 Å² and 201 atoms; the film is strained by +3.7% and +2.0% in the plane and −2.7% along its normal", "values": {"electron_barrier_eV": null, "hole_barrier_eV": null, "work_of_separation_J_per_m2": 1.27, "shortest_distance_across_A": 2.59, "interface_dipole_eV": null}, "standard_errors": {"electron_barrier_eV": null, "hole_barrier_eV": null, "interface_dipole_eV": null}, "definitions": {"electron_barrier_eV": "The substrate's conduction edge less the Fermi level.", "hole_barrier_eV": "The Fermi level less the substrate's valence edge.", "work_of_separation_J_per_m2": "The energy to part the interface into two relaxed slabs, with the film still strained.", "shortest_distance_across_A": "The shortest distance between an atom of the substrate and one of the film.", "interface_dipole_eV": "How far joining raises the film's levels against the substrate's, from where a common vacuum level puts them.", "standard_errors": "Rough allowances for tied endings, a field in a slab, charge in r²SCAN's bands or a semimetal's gap on the k-mesh. They aren't statistical, and leave out the method's own error."}, "search": ["the learned potential PET-MAD, with D3's dispersion, relaxed 32 placings, and has a work of separation of 1.38 J/m² for this one", "BaMg₂Bi₂ ends, before relaxing and in one cell of its face, in Mg, Bi at 0.9 Å", "PtSn ends, before relaxing and in one cell of its face, in Sn, Pt₂ at 1.2 Å, Sn at 2.4 Å"], "other_endings": [], "bonding": "shortest distance across 2.59 Å (Pt–Mg, the film's atom first); contacts within 1.17 times their covalent radii and 0.7 Å of both atoms' shortest: Pt–Mg 9.1 per nm² at 2.59–3.21 Å, Sn–Mg 1.4 per nm² at 2.89–3.22 Å, Sn–Bi 3.5 per nm² at 2.91–3.02 Å", "structure": {"cell_A": [[0.0, 8.419, 0.0], [-17.012, -4.209, 0.0], [0.0, 0.0, 50.4]], "symbols": "Mg Bi Ba Bi Mg Mg Bi Ba Bi Mg Mg Bi Ba Bi Mg Mg Bi Ba Bi Mg Mg Bi Ba Bi Mg Mg Bi Ba Bi Mg Mg Bi Ba Bi Mg Mg Bi Ba Bi Mg Mg Bi Ba Bi Mg Mg Bi Ba Bi Mg Mg Bi Ba Bi Mg Mg Bi Ba Bi Mg Mg Bi Ba Bi Mg Mg Bi Ba Bi Mg Mg Bi Ba Bi Mg Mg Bi Ba Bi Mg Mg Bi Ba Bi Mg Mg Bi Ba Bi Mg Mg Bi Ba Bi Mg Mg Bi Ba Bi Mg Mg Bi Ba Bi Mg Sn Pt Pt Sn Sn Pt Pt Sn Sn Pt Pt Sn Sn Pt Pt Sn Sn Pt Pt Sn Sn Pt Pt Sn Sn Pt Pt Sn Sn Pt Pt Sn Sn Pt Pt Sn Sn Pt Pt Sn Sn Pt Pt Sn Sn Pt Pt Sn Sn Pt Pt Sn Sn Pt Pt Sn Sn Pt Pt Sn Sn Pt Pt Sn Sn Pt Pt Sn Sn Pt Pt Sn Sn Pt Pt Sn Sn Pt Pt Sn Sn Pt Pt Sn Sn Pt Pt Sn Sn Pt Pt Sn Sn Pt Pt Sn", "substrate_atoms": 105, "positions_from_the_learned_potential_A": [[-12.15, 1.41, 6.95], [-14.58, 2.81, 7.5], [-14.58, 0.0, 9.8], [-12.15, 1.4, 12.01], [-14.58, 2.81, 12.94], [-12.15, 1.4, 14.95], [-14.58, 2.81, 15.88], [-14.58, -0.0, 18.07], [-12.15, 1.4, 20.25], [-14.58, 2.81, 21.19], [-12.15, 1.4, 23.2], [-14.58, 2.81, 24.13], [-14.62, 0.01, 26.36], [-12.3, 1.35, 28.57], [-16.23, 3.49, 29.94], [-7.29, 1.41, 6.95], [-9.72, 2.81, 7.5], [-9.72, 0.0, 9.8], [-7.29, 1.4, 12.01], [-9.72, 2.81, 12.94], [-7.29, 1.4, 14.95], [-9.72, 2.81, 15.88], [-9.72, 0.0, 18.07], [-7.29, 1.4, 20.25], [-9.72, 2.81, 21.19], [-7.29, 1.4, 23.2], [-9.72, 2.81, 24.13], [-9.71, 0.02, 26.43], [-7.13, 1.4, 28.54], [-10.87, 3.36, 30.0], [-9.72, 5.61, 6.95], [-12.15, -1.4, 7.5], [-12.15, 4.21, 9.8], [-9.72, 5.61, 12.01], [-12.15, -1.4, 12.94], [-9.72, 5.61, 14.95], [-12.15, -1.4, 15.88], [-12.15, 4.21, 18.07], [-9.72, 5.61, 20.25], [-12.15, -1.4, 21.19], [-9.72, 5.61, 23.2], [-12.15, -1.4, 24.13], [-12.18, 4.23, 26.42], [-9.62, 5.55, 28.56], [-11.09, -0.87, 29.99], [-2.43, 1.41, 6.95], [-4.86, 2.81, 7.5], [-4.86, 0.0, 9.8], [-2.43, 1.4, 12.01], [-4.86, 2.81, 12.94], [-2.43, 1.4, 14.95], [-4.86, 2.81, 15.88], [-4.86, 0.0, 18.07], [-2.43, 1.4, 20.25], [-4.86, 2.81, 21.19], [-2.43, 1.4, 23.2], [-4.86, 2.81, 24.13], [-4.85, -0.04, 26.3], [-2.44, 1.56, 28.39], [-5.14, 3.1, 29.89], [-4.86, 5.61, 6.95], [-7.29, -1.4, 7.5], [-7.29, 4.21, 9.8], [-4.86, 5.61, 12.01], [-7.29, -1.4, 12.94], [-4.86, 5.61, 14.95], [-7.29, -1.4, 15.88], [-7.29, 4.21, 18.07], [-4.86, 5.61, 20.25], [-7.29, -1.4, 21.19], [-4.86, 5.61, 23.2], [-7.29, -1.4, 24.13], [-7.24, 4.23, 26.4], [-4.68, 5.57, 28.42], [-5.67, -0.71, 29.95], [-14.58, -2.8, 6.95], [-0.0, 2.81, 7.5], [-17.01, -4.21, 9.8], [-14.58, -2.81, 12.01], [0.0, 2.81, 12.94], [-14.58, -2.81, 14.95], [0.0, 2.81, 15.88], [0.0, 0.0, 18.07], [-14.58, -2.81, 20.25], [0.0, 2.81, 21.19], [-14.58, -2.81, 23.2], [0.0, 2.81, 24.13], [-0.02, 8.4, 26.28], [-14.77, -2.8, 28.53], [-16.8, -1.08, 29.86], [-0.0, 5.61, 6.95], [-2.43, 7.02, 7.5], [-2.43, 4.21, 9.8], [0.0, 5.61, 12.01], [-2.43, 7.02, 12.94], [0.0, 5.61, 14.95], [-2.43, 7.02, 15.88], [-2.43, 4.21, 18.07], [0.0, 5.61, 20.25], [-2.43, 7.02, 21.19], [0.0, 5.61, 23.2], [-2.43, 7.02, 24.13], [-2.43, 4.22, 26.23], [-0.13, 5.59, 28.34], [-2.38, 7.23, 29.23], [-10.98, 3.25, 43.45], [-12.42, 1.14, 42.5], [-9.55, 1.14, 42.5], [-8.15, -0.96, 41.48], [-10.99, 1.15, 40.2], [-12.41, 3.25, 39.12], [-9.57, 3.25, 39.12], [-8.15, 1.15, 38.02], [-10.99, 3.25, 36.78], [-12.41, 1.14, 35.7], [-9.58, 1.16, 35.67], [-8.18, -0.95, 34.65], [-11.04, 1.17, 33.33], [-12.37, 3.29, 32.29], [-9.56, 3.25, 32.32], [-8.18, 1.16, 31.25], [-5.31, 3.25, 43.45], [-6.75, 1.14, 42.5], [-3.88, 1.14, 42.5], [-2.48, 7.46, 41.48], [-5.32, 1.15, 40.2], [-6.74, 3.25, 39.12], [-3.9, 3.25, 39.12], [-2.48, 1.15, 38.02], [-5.32, 3.25, 36.78], [-6.73, 1.15, 35.7], [-3.9, 1.13, 35.66], [-2.47, 7.46, 34.53], [-5.36, 1.11, 33.31], [-6.72, 3.26, 32.25], [-3.94, 3.2, 32.33], [-2.48, 1.2, 31.28], [-16.65, -0.96, 43.45], [-1.08, 1.14, 42.5], [-15.23, -3.07, 42.5], [-13.82, 3.25, 41.48], [-16.66, -3.06, 40.2], [-1.07, 3.25, 39.12], [-15.24, -0.96, 39.12], [-13.82, -3.06, 38.02], [-16.66, -0.95, 36.78], [-1.06, 1.13, 35.66], [-15.25, -3.06, 35.69], [-13.8, 3.25, 34.65], [-16.63, -3.1, 33.3], [-1.03, 3.22, 32.31], [-15.26, -0.95, 32.24], [-13.79, -3.04, 31.26], [-10.98, -0.96, 43.45], [-12.42, -3.07, 42.5], [-9.55, 5.35, 42.5], [-8.15, 3.25, 41.48], [-10.99, 5.36, 40.2], [-12.41, -0.96, 39.12], [-9.57, -0.96, 39.12], [-8.15, 5.36, 38.02], [-10.99, -0.95, 36.78], [-12.4, -3.05, 35.66], [-9.57, 5.35, 35.71], [-8.12, 3.26, 34.64], [-10.94, 5.38, 33.33], [-12.41, -0.95, 32.32], [-9.6, -0.92, 32.28], [-8.19, 5.36, 31.2], [-5.31, -0.96, 43.45], [-6.75, 5.35, 42.5], [-3.88, 5.35, 42.5], [-2.48, 3.25, 41.48], [-5.32, 5.36, 40.2], [-6.74, -0.96, 39.12], [-3.9, -0.96, 39.12], [-2.48, 5.36, 38.02], [-5.32, -0.95, 36.78], [-6.72, 5.37, 35.67], [-3.9, 5.37, 35.68], [-2.48, 3.25, 34.66], [-5.29, 5.37, 33.3], [-6.77, -0.98, 32.31], [-3.91, -0.96, 32.13], [-2.52, 5.22, 31.3], [-16.65, 3.25, 43.45], [-1.08, 5.35, 42.5], [-15.23, 1.14, 42.5], [-13.82, -0.96, 41.48], [-16.66, 1.15, 40.2], [-1.07, 7.46, 39.12], [-15.24, 3.25, 39.12], [-13.82, 1.15, 38.02], [-16.66, 3.25, 36.78], [-1.06, 5.37, 35.67], [-15.26, 1.16, 35.67], [-13.86, -0.95, 34.63], [-16.68, 1.16, 33.29], [-1.05, 7.45, 32.09], [-15.21, 3.23, 32.31], [-13.78, 1.15, 31.2]], "relaxed_positions_A": [[-12.15, 1.41, 6.95], [-14.58, 2.81, 7.5], [-14.58, 0.0, 9.8], [-12.15, 1.4, 12.01], [-14.58, 2.81, 12.94], [-12.15, 1.4, 14.95], [-14.58, 2.81, 15.88], [-14.58, 0.0, 18.07], [-12.15, 1.4, 20.25], [-14.58, 2.81, 21.19], [-12.15, 1.4, 23.2], [-14.58, 2.81, 24.13], [-14.62, -0.0, 26.32], [-12.31, 1.34, 28.57], [-16.24, 3.5, 29.97], [-7.29, 1.41, 6.95], [-9.72, 2.81, 7.5], [-9.72, 0.0, 9.8], [-7.29, 1.4, 12.01], [-9.72, 2.81, 12.94], [-7.29, 1.4, 14.95], [-9.72, 2.81, 15.88], [-9.72, 0.0, 18.07], [-7.29, 1.4, 20.25], [-9.72, 2.81, 21.19], [-7.29, 1.4, 23.2], [-9.72, 2.81, 24.13], [-9.71, 0.01, 26.38], [-7.16, 1.39, 28.55], [-10.87, 3.36, 30.03], [-9.72, 5.61, 6.95], [-12.15, -1.4, 7.5], [-12.15, 4.21, 9.8], [-9.72, 5.61, 12.01], [-12.15, -1.4, 12.94], [-9.72, 5.61, 14.95], [-12.15, -1.4, 15.88], [-12.15, 4.21, 18.07], [-9.72, 5.61, 20.25], [-12.15, -1.4, 21.19], [-9.72, 5.61, 23.2], [-12.15, -1.4, 24.13], [-12.19, 4.21, 26.38], [-9.6, 5.54, 28.56], [-11.09, -0.87, 30.02], [-2.43, 1.41, 6.95], [-4.86, 2.81, 7.5], [-4.86, 0.0, 9.8], [-2.43, 1.4, 12.01], [-4.86, 2.81, 12.94], [-2.43, 1.4, 14.95], [-4.86, 2.81, 15.88], [-4.86, 0.0, 18.07], [-2.43, 1.4, 20.25], [-4.86, 2.81, 21.19], [-2.43, 1.4, 23.2], [-4.86, 2.81, 24.13], [-4.85, -0.02, 26.27], [-2.44, 1.56, 28.42], [-5.14, 3.12, 29.91], [-4.86, 5.61, 6.95], [-7.29, -1.4, 7.5], [-7.29, 4.21, 9.8], [-4.86, 5.61, 12.01], [-7.29, -1.4, 12.94], [-4.86, 5.61, 14.95], [-7.29, -1.4, 15.88], [-7.29, 4.21, 18.07], [-4.86, 5.61, 20.25], [-7.29, -1.4, 21.19], [-4.86, 5.61, 23.2], [-7.29, -1.4, 24.13], [-7.24, 4.22, 26.35], [-4.7, 5.58, 28.41], [-5.67, -0.71, 29.99], [-14.58, -2.8, 6.95], [-0.0, 2.81, 7.5], [-17.01, -4.21, 9.8], [-14.58, -2.81, 12.01], [0.0, 2.81, 12.94], [-14.58, -2.81, 14.95], [0.0, 2.81, 15.88], [0.0, 0.0, 18.07], [-14.58, -2.81, 20.25], [0.0, 2.81, 21.19], [-14.58, -2.81, 23.2], [0.0, 2.81, 24.13], [-0.01, 8.41, 26.25], [-14.75, -2.8, 28.55], [-16.82, -1.06, 29.88], [-0.0, 5.61, 6.95], [-2.43, 7.02, 7.5], [-2.43, 4.21, 9.8], [0.0, 5.61, 12.01], [-2.43, 7.02, 12.94], [0.0, 5.61, 14.95], [-2.43, 7.02, 15.88], [-2.43, 4.21, 18.07], [0.0, 5.61, 20.25], [-2.43, 7.02, 21.19], [0.0, 5.61, 23.2], [-2.43, 7.02, 24.13], [-2.42, 4.22, 26.22], [-0.09, 5.6, 28.33], [-2.38, 7.19, 29.19], [-10.98, 3.25, 43.45], [-12.42, 1.14, 42.5], [-9.55, 1.14, 42.5], [-8.15, -0.96, 41.48], [-10.99, 1.15, 40.21], [-12.41, 3.25, 39.12], [-9.57, 3.25, 39.12], [-8.15, 1.15, 38.03], [-10.99, 3.25, 36.78], [-12.41, 1.14, 35.71], [-9.58, 1.16, 35.67], [-8.18, -0.96, 34.66], [-11.04, 1.17, 33.31], [-12.38, 3.29, 32.29], [-9.55, 3.26, 32.33], [-8.19, 1.17, 31.27], [-5.31, 3.25, 43.45], [-6.75, 1.14, 42.5], [-3.88, 1.14, 42.5], [-2.48, 7.46, 41.48], [-5.32, 1.15, 40.21], [-6.74, 3.25, 39.12], [-3.9, 3.25, 39.12], [-2.48, 1.15, 38.03], [-5.32, 3.25, 36.78], [-6.73, 1.14, 35.71], [-3.9, 1.13, 35.67], [-2.47, 7.46, 34.54], [-5.37, 1.12, 33.3], [-6.73, 3.27, 32.24], [-3.94, 3.22, 32.34], [-2.49, 1.2, 31.3], [-16.65, -0.96, 43.45], [-1.08, 1.14, 42.5], [-15.22, -3.07, 42.5], [-13.82, 3.25, 41.48], [-16.66, -3.06, 40.21], [-1.07, 3.25, 39.12], [-15.24, -0.96, 39.12], [-13.82, -3.06, 38.03], [-16.66, -0.96, 36.78], [-1.06, 1.13, 35.67], [-15.25, -3.07, 35.71], [-13.8, 3.25, 34.66], [-16.63, -3.09, 33.29], [-1.04, 3.22, 32.32], [-15.25, -0.94, 32.23], [-13.79, -3.04, 31.28], [-10.98, -0.96, 43.45], [-12.42, -3.07, 42.5], [-9.55, 5.35, 42.5], [-8.15, 3.25, 41.48], [-10.99, 5.36, 40.21], [-12.41, -0.96, 39.12], [-9.57, -0.96, 39.12], [-8.15, 5.36, 38.03], [-10.99, -0.96, 36.78], [-12.4, -3.05, 35.66], [-9.57, 5.35, 35.72], [-8.11, 3.25, 34.64], [-10.94, 5.38, 33.31], [-12.42, -0.95, 32.32], [-9.6, -0.92, 32.28], [-8.19, 5.37, 31.21], [-5.31, -0.96, 43.45], [-6.75, 5.35, 42.5], [-3.88, 5.35, 42.5], [-2.48, 3.25, 41.48], [-5.32, 5.36, 40.21], [-6.74, -0.96, 39.12], [-3.9, -0.96, 39.12], [-2.48, 5.36, 38.03], [-5.32, -0.96, 36.78], [-6.72, 5.36, 35.67], [-3.9, 5.37, 35.69], [-2.48, 3.25, 34.66], [-5.29, 5.38, 33.29], [-6.78, -0.98, 32.32], [-3.91, -0.94, 32.16], [-2.52, 5.24, 31.32], [-16.65, 3.25, 43.45], [-1.08, 5.35, 42.5], [-15.22, 1.14, 42.5], [-13.82, -0.96, 41.48], [-16.66, 1.15, 40.21], [-1.07, 7.46, 39.12], [-15.24, 3.25, 39.12], [-13.82, 1.15, 38.03], [-16.66, 3.25, 36.78], [-1.06, 5.36, 35.68], [-15.25, 1.16, 35.67], [-13.87, -0.96, 34.63], [-16.69, 1.17, 33.28], [-1.06, 7.46, 32.1], [-15.2, 3.24, 32.32], [-13.78, 1.16, 31.2]], "largest_force_eV_per_A": 0.035}, "notes_on_the_results": {"warnings": ["The joined cell has rearranged, moving an atom of Mg in BaMg₂Bi₂ by 1.9 Å, and another search could end elsewhere.", "The comparison with measurements had no search of the whole zone, and took every spin–orbit shift from r²SCAN, so it doesn't test how the edges of BaMg₂Bi₂ are found here."], "why_null": "Values of electron_barrier_eV, hole_barrier_eV and interface_dipole_eV that aren't known to be sound are left out."}, "run_times": ["structure search with the learned potential PET-MAD and D3 (201 atoms): 351 s on 16 vCPUs (AMD EPYC).", "r²SCAN+rVV10 potentials and edges of a bulk crystal in our DFT code (5 atoms): 4 s on 16 vCPUs (AMD EPYC).", "HSE06 band edges of a bulk crystal in our DFT code (5 atoms): 9 s on 16 vCPUs (AMD EPYC).", "r²SCAN+rVV10 relaxation of a slab in our DFT code, 3 runs (96 to 201 atoms): 185 to 786 s each on 16 vCPUs (AMD EPYC, Intel Xeon).", "r²SCAN+rVV10 single point of a slab in our DFT code (201 atoms): 295 s on 60 vCPUs (Intel Xeon).", "r²SCAN+rVV10 single point of a slab in our DFT code, 2 runs (96 to 105 atoms): 161 to 162 s each on 16 vCPUs (AMD EPYC, Intel Xeon).", "HSE06 band edges of BaMg₂Bi₂, at listed points and over the zone, in our DFT code (5 atoms): 14 s on 16 vCPUs (Intel Xeon).", "HSE06 band edges of BaMg₂Bi₂ over the zone, without and with spin–orbit coupling, each started from r²SCAN, in our DFT code (5 atoms): 392 s on 16 vCPUs (Intel Xeon)."]}